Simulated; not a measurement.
{"formula": "Mo2O3(PO4)2", "space_group": "Pnma", "property": "effective masses", "method": {"name": "r²SCAN without spin–orbit coupling or phonons, as the bare bands' conductivity masses, averaged over each edge's carriers at 300 K", "program": "The DFT code and BoltzTraP2 26.3.1", "known_error": "We have no test on bands as narrow as its holes', whose masses depend strongly on the functional, and whose real carriers often hop as small polarons, while in our tests the electrons' masses of 12 semiconductors were 8% off HSE06's."}, "notes": ["A carrier's mass is the harmonic mean over directions.", "The distance to the next band is the least at one k-point, among the states within 0.1 eV of the edge.", "Coordinates of k are in the reciprocal axes of the conventional cell.", "The remaining notes are on the crystal's structure and ground state.", "A crystal with this formula and space group has been made, but this one began from another, predicted structure, and needn't have the same arrangement of atoms.", "The gap in r²SCAN is typically 20 to 30% too narrow, by our tests."], "caution": "Some of these results are doubtful; see the notes after them.", "values": {"electron_mass_mₑ": 3.0, "electron_masses_by_direction_mₑ": {"along b": 1.4, "along a": 5.5, "along c": 8.5}, "electron_density_of_states_mass_mₑ": 5.1, "effective_density_of_conduction_states_at_300_K_per_cm3": 2.9e+20, "conduction_bottom_at": "near k = (0, 0.33, 0)", "distance_to_the_next_conduction_band_eV": 0.0, "hole_mass_mₑ": 11, "hole_masses_by_direction_mₑ": {"along b": 7.6, "along c": 12, "along a": 15}, "hole_density_of_states_mass_mₑ": 13, "effective_density_of_valence_states_at_300_K_per_cm3": 1.1e+21, "valence_top_at": "Γ", "distance_to_the_next_valence_band_eV": 0.0}, "structure": {"cell": {"a": 15.944, "b": 6.25, "c": 8.05}, "sites": [["Mo", "4c", 0.0624, 0.25, 0.2334], ["Mo", "4c", 0.1983, 0.25, 0.5897], ["P", "4c", 0.244, 0.25, -0.0044], ["P", "4c", 0.4148, 0.25, 0.588], ["O", "4c", 0.1067, 0.25, 0.6888], ["O", "4c", 0.1524, 0.25, 0.0335], ["O", "4c", 0.159, 0.25, 0.3691], ["O", "4c", 0.2611, 0.25, 0.8087], ["O", "4c", 0.3283, 0.25, 0.5131], ["O", "4c", 0.4812, 0.25, 0.4517], ["O", "4c", 0.4932, 0.25, 0.1113], ["O", "8d", 0.069, 0.5559, 0.2035], ["O", "8d", 0.2101, 0.556, 0.5742]], "relaxed_in": "r²SCAN", "starting_structure": "a guess, made by putting other elements into another crystal's structure, and relaxing or resizing it with learned potentials"}, "ground_state": {"method": "r²SCAN", "program": "dft", "energy_above_hull_meV_per_atom": 0, "magnetic_order": "none"}, "notes_on_the_results": {"notes": ["HSE06 puts the valence top at zone-boundary point k = (0.5, 0, 0), so the holes' masses may differ from these."]}, "run_times": {"this_property": ["r²SCAN single point with band energies, 7 runs (60 atoms, 12 k-points): from 5 s (bands at 1 k-point) to 3.9 min (bands at 320 k-points) on 16 vCPUs, summing to 12 min.", "BoltzTraP2, band interpolation and Boltzmann transport (60 atoms, 19 bands, 563 irreducible k-points): 12 s on 4 vCPUs (AMD EPYC).", "Together these used 3.3 vCPU-hours."]}}